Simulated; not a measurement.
{"subject": "a clean grain boundary", "material": "CoSi2 (fluorite)", "boundary": "Σ29 (423)[11-2] symmetric tilt boundary", "method": "Plane-wave PAW DFT in our DFT code, at 0 K, without vibrations or spin–orbit coupling. The cell is a periodic bicrystal of 144 atoms, with two equivalent boundaries about 12 Å apart. r²SCAN relaxed its atoms (to 0.01 eV/Å, from a shaken start in place of the program's test for saddles) and its third vector, with the other two held at r²SCAN's bulk lattice. The boundary's energy is the bicrystal's excess over the perfect crystal, on the same k-points in the plane. The work of separation is the energy to part one boundary into two faces in the same repeat, so it has no plastic work and no larger reconstruction. The faces are as the cut leaves them, and may keep part of the boundary. r²SCAN relaxed the faces on a coarser mesh, and their energy is on the bicrystal's. The values in PBEsol and RPBE are single points on r²SCAN's structures, scaled evenly to each method's own bulk volume. The bicrystal's mesh has 46 k-points, a Gaussian smearing of 0.15 eV is extrapolated to none, and the smooth cutoff's middle is 510 eV in r²SCAN, 450 eV in PBEsol and 450 eV in RPBE. The search for lower electronic states was on for these energies.", "search": "Potentials only proposed the structures. 5,074 trials, many with annealing, varied the grains' slide and the boundary's number of atoms, in one coincidence cell alone, at the crystal's own composition. Most ran on the learned potential NEP89, and the learned potential PET-MAD ranked the best. The first two searches, which were independent, ended on the same energy. r²SCAN relaxed 4 candidates, and this is the lowest that ended soundly, or the simplest within 0.003 J/m² plus 0.7% of it. The cut is the weakest that the potential found among 135 flat and wavy ones, with the two weakest compared in r²SCAN.", "lab_check": "Our energies of conducting compounds' boundaries have no lab check, as we found no usable measurement.", "our_tests": "These are of samples from all our crystals. Of 62 boundaries searched again, about three times as long and from other seeds, 4 fell by 3 to 5% in energy and no other by over 1%. In 30, grains 1.7 times as thick changed the energy by 1.3% on average (at most 6.5%), and the excess volume by 0.03 Å (10% of its mean). Relaxing 13 again, with no symmetry and the program's own tolerances and test for saddles, left 12 within 0.5%, while one grain of the other transformed. On six, VASP's r²SCAN was within 3% of our DFT code's in the work of separation, and in the energy within 4%, or 0.003 J/m² for a twin of 0.02.", "doubts": ["Its work of separation is an upper bound, as a larger repeat or a further search may find a weaker cut.", "Some of these results are doubtful; see the notes after them."], "geometry": {"relation": "The upper grain is the lower one turned by 180° about the boundary's normal.", "disorientation_deg": 46.4, "lower_grain's_directions": {"x": "[11-2]", "y": "[-7 11 2]"}, "r²SCAN_lattice_constants_A": [5.316, 5.316, 5.316], "in_series": ["symmetric tilt about [11-2], at 149.6° (the tilt angle, which is 0° on (1-10))"]}, "boundary_energy_J_m2": {"r²SCAN": 1.324, "PBEsol": 1.266, "RPBE": 1.084}, "work_of_separation_J_m2": {"r²SCAN": 2.82, "PBEsol": 2.98, "RPBE": 2.19}, "agreement": "The methods agree on the sign of the boundary's energy, and span 18% of r²SCAN's value. The methods agree on the sign of the work of separation, and span 28% of r²SCAN's value.", "r²SCAN_form": {"about": "A bond joins unlike atoms within 2.88 Å, so any between like atoms go uncounted. An atom is disturbed if its nearest shells, of twelve or more atoms, lie, as a root mean square, over a tenth of the shortest bond from their places in either grain. A hole's radius is the distance from its middle to the nearest nucleus. Counts are for one boundary.", "excess_volume_A3_per_A2": 0.24, "repeat_in_coincidence_cells": 1, "repeat's_area_A2": 76.1, "the_boundary's_plane_is": "a mirror", "disturbed_atoms_per_nm2": 48.6, "net_bonds_missing_per_nm2": 5.3, "bonds_cut_in_separation_per_nm2": 19.7, "shortest_distances_A": {"bicrystal": {"Co–Co": 2.51, "Co–Si": 2.15, "Si–Si": 2.23}, "bulk": {"Co–Co": 3.76, "Co–Si": 2.3, "Si–Si": 2.66}}, "roomiest_hole's_radius_A": {"bicrystal": 2.36, "bulk": 2.3}}, "r²SCAN_sites": {"about": "The 12 most disturbed of the boundary's unlike sites, and then the bulk's.", "columns": ["element", "height_over_the_boundary_A", "in_each_repeat", "bonds", "shortest_bond_A", "mean_bond_A", "voronoi_volume_A3", "bader_charge_e"], "rows": [["Co", 0.0, 1, 6, 2.22, 2.3, 14.0, -0.8], ["Si", 0.0, 1, 3, 2.22, 2.28, 15.8, 0.52], ["Si", 0.0, 1, 4, 2.26, 2.28, 12.5, 0.41], ["Si", 0.0, 1, 4, 2.24, 2.34, 15.0, 0.28], ["Co", 0.0, 1, 10, 2.34, 2.57, 13.1, -0.49], ["Si", 0.0, 1, 5, 2.4, 2.41, 14.4, 0.31], ["Co", 0.0, 1, 8, 2.27, 2.36, 11.9, -0.84], ["Si", 1.15, 2, 3, 2.25, 2.26, 13.6, 0.36], ["Si", 1.11, 2, 4, 2.15, 2.33, 13.0, 0.39], ["Co", 1.25, 2, 7, 2.22, 2.3, 11.0, -0.94], ["Si", 1.28, 2, 3, 2.28, 2.3, 14.5, 0.33], ["Co", 1.42, 2, 7, 2.28, 2.34, 12.3, -0.71], ["Co", "bulk", null, 8, 2.3, 2.3, 10.6, -1.16], ["Si", "bulk", null, 4, 2.3, 2.3, 13.5, 0.58]]}, "r²SCAN_other_forms": [{"repeat_in_coincidence_cells": 1, "boundary_energy_J_m2": 1.347, "excess_volume_A3_per_A2": 0.16}, {"repeat_in_coincidence_cells": 1, "boundary_energy_J_m2": 1.363, "excess_volume_A3_per_A2": 0.13}], "r²SCAN_structure": {"about": "The relaxed bicrystal, in Cartesian Å. One boundary lies at z = 12.08, and the other at about 0.", "cell": [[6.51, 0.0, 0.0], [2.17, 11.686, 0.0], [0.0, 0.0, 24.16]], "atoms": ["Si 4.78 0.58 0.00", "Si 5.53 6.32 0.00", "Si 1.35 2.12 0.00", "Si 2.15 8.03 0.00", "Co 4.44 8.49 0.00", "Co 7.71 10.08 0.00", "Co 2.59 0.10 0.00", "Si 3.29 10.31 1.11", "Si 2.19 4.51 1.15", "Co 7.60 6.48 1.25", "Si 5.47 2.66 1.28", "Si 6.48 8.51 1.35", "Co 4.44 4.72 1.42", "Si 3.35 6.72 1.78", "Si 2.11 0.82 2.05", "Co 1.08 2.80 2.10", "Si 7.59 10.64 2.31", "Co 4.32 0.96 2.33", "Si 6.52 4.85 2.40", "Si 3.33 3.04 2.77", "Si 4.36 8.88 2.85", "Co 3.21 10.86 3.19", "Si 6.44 1.20 3.32", "Si 7.59 7.06 3.40", "Co 6.48 9.08 3.57", "Si 4.37 5.23 3.74", "Si 5.43 11.10 3.84", "Co 3.30 7.26 3.99", "Si 1.09 3.44 4.31", "Si 2.14 9.24 4.37", "Co 6.50 5.45 4.61", "Si 4.33 1.59 4.73", "Si 5.43 7.46 4.88", "Co 3.29 3.61 4.97", "Si 2.20 5.64 5.26", "Si 3.25 11.49 5.35", "Co 6.49 1.83 5.50", "Si 6.51 9.66 5.82", "Si 5.41 3.84 5.83", "Co 3.26 0.00 6.04", "Si 3.27 7.84 6.25", "Si 2.17 2.03 6.26", "Co 2.19 9.86 6.58", "Si 5.43 0.19 6.73", "Si 6.48 6.05 6.82", "Co 5.39 8.08 7.11", "Si 3.25 4.22 7.20", "Si 4.35 10.10 7.35", "Co 2.18 6.24 7.47", "Si 6.54 2.45 7.71", "Si 7.59 8.24 7.77", "Co 5.38 4.43 8.09", "Si 3.25 0.59 8.24", "Si 4.31 6.45 8.34", "Co 2.20 2.61 8.51", "Si 1.09 4.63 8.68", "Si 2.24 10.49 8.76", "Co 5.47 0.83 8.89", "Si 4.32 2.81 9.23", "Si 5.35 8.65 9.31", "Si 2.16 6.83 9.68", "Co 4.36 10.73 9.75", "Si 1.09 1.04 9.77", "Co 7.60 8.88 9.98", "Si 6.57 10.87 10.03", "Si 5.33 4.97 10.30", "Co 4.24 6.97 10.66", "Si 2.20 3.17 10.73", "Si 3.21 9.03 10.80", "Co 1.08 5.21 10.83", "Si 6.49 7.17 10.93", "Si 5.39 1.37 10.97", "Si 3.90 11.11 12.08", "Si 3.15 5.36 12.08", "Si 7.33 9.56 12.08", "Si 6.53 3.66 12.08", "Co 4.24 3.19 12.08", "Co 0.97 1.60 12.08", "Co 6.09 11.59 12.08", "Si 5.39 1.37 13.19", "Si 6.49 7.17 13.23", "Co 1.08 5.21 13.33", "Si 3.21 9.03 13.36", "Si 2.20 3.17 13.43", "Co 4.24 6.97 13.50", "Si 5.33 4.97 13.86", "Si 6.57 10.87 14.13", "Co 7.60 8.88 14.18", "Si 1.09 1.04 14.39", "Co 4.36 10.73 14.41", "Si 2.16 6.83 14.48", "Si 5.35 8.65 14.85", "Si 4.32 2.81 14.93", "Co 5.47 0.83 15.27", "Si 2.24 10.49 15.40", "Si 1.09 4.63 15.48", "Co 2.20 2.61 15.65", "Si 4.31 6.45 15.82", "Si 3.25 0.59 15.92", "Co 5.38 4.43 16.07", "Si 7.59 8.24 16.39", "Si 6.54 2.45 16.45", "Co 2.18 6.24 16.69", "Si 4.35 10.10 16.81", "Si 3.25 4.22 16.96", "Co 5.39 8.08 17.05", "Si 6.48 6.05 17.34", "Si 5.43 0.19 17.43", "Co 2.19 9.86 17.58", "Si 2.17 2.03 17.90", "Si 3.27 7.84 17.91", "Co 3.26 0.00 18.12", "Si 5.41 3.84 18.33", "Si 6.51 9.66 18.34", "Co 6.49 1.83 18.66", "Si 3.25 11.49 18.81", "Si 2.20 5.64 18.90", "Co 3.29 3.61 19.19", "Si 5.43 7.46 19.28", "Si 4.33 1.59 19.43", "Co 6.50 5.45 19.55", "Si 2.14 9.24 19.79", "Si 1.09 3.44 19.85", "Co 3.30 7.26 20.17", "Si 5.43 11.10 20.32", "Si 4.37 5.23 20.42", "Co 6.48 9.08 20.59", "Si 7.59 7.06 20.76", "Si 6.44 1.20 20.84", "Co 3.21 10.86 20.97", "Si 4.36 8.88 21.31", "Si 3.33 3.04 21.39", "Si 6.52 4.85 21.76", "Co 4.32 0.96 21.83", "Si 7.59 10.64 21.85", "Co 1.08 2.80 22.06", "Si 2.11 0.82 22.11", "Si 3.35 6.72 22.38", "Co 4.44 4.72 22.74", "Si 6.48 8.51 22.81", "Si 5.47 2.66 22.88", "Co 7.60 6.48 22.91", "Si 2.19 4.51 23.01", "Si 3.29 10.31 23.05"]}, "notes_on_the_results": {"doubts": ["So one of another composition may be lower."]}, "run_times": ["search for the boundary's low forms, on the learned potential NEP89 (in LAMMPS) and the learned potential PET-MAD, 4 runs: 1,498 to 2,007 s each on 16 vCPUs (AMD EPYC).", "r²SCAN relaxation of the bulk, in our DFT code (3 atoms): 19 s on 16 vCPUs (AMD EPYC).", "r²SCAN relaxation of one form of the boundary, with single points of it and of the perfect crystal, in our DFT code, 4 runs (138 to 144 atoms): 186 to 354 s each on 32 vCPUs (AMD EPYC).", "r²SCAN single points of the bicrystal and the perfect crystal, in our DFT code, 3 runs (138 to 144 atoms): 613 to 1,370 s each on 32 vCPUs (AMD EPYC, Intel Xeon).", "search for the weakest cut, on the learned potential PET-MAD (144 atoms): 158 s on 16 vCPUs (AMD EPYC).", "r²SCAN relaxation and single point of the cleaved cell, in our DFT code, 2 runs (144 atoms): 925 to 1,872 s each on 32 vCPUs (AMD EPYC).", "PBEsol relaxation of the bulk, in our DFT code (3 atoms): 15 s on 16 vCPUs (AMD EPYC).", "PBEsol single points of the bicrystal and the perfect crystal, in our DFT code (144 atoms): 191 s on 32 vCPUs (AMD EPYC).", "PBEsol single point of the cleaved cell, in our DFT code (144 atoms): 239 s on 32 vCPUs (AMD EPYC).", "RPBE relaxation of the bulk, in our DFT code (3 atoms): 15 s on 16 vCPUs (AMD EPYC).", "RPBE single points of the bicrystal and the perfect crystal, in our DFT code (144 atoms): 161 s on 32 vCPUs (AMD EPYC).", "RPBE single point of the cleaved cell, in our DFT code (144 atoms): 618 s on 32 vCPUs (AMD EPYC)."]}